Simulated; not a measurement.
{"series": "Adsorption of compounds of Al on bare amorphous HfO₂", "what_changes": "the ligands", "about": "These values are gathered from the members' own records, and the series may have further members that aren't given here. A pair of members is compared in the methods that have both. The methods disagree on it if two put it in opposite orders, each by more than any stated margin, and it's otherwise too close to tell if one is within that margin. Signs are counted likewise. A percentage is null where the mean size is within the margin. Agreement between methods doesn't show that they're right.", "quantities": [{"quantity": "adsorption energy, in eV", "methods_and_checks": ["Plane-wave PAW DFT, with one adsorbate in a periodic slab's cell. A learned potential proposed the poses, r²SCAN+rVV10 relaxed the best, and the other functionals took its lowest structure, which they relaxed again on metals and left as it was elsewhere, so another form may be lower in them. Each value is for the lowest structure found in which the adsorbate stays whole, counted from the clean slab and the free adsorbate, and is negative for binding. A member that reacted in every start, or in effect in its lowest structure, is missing. Reactions weren't searched for and no barrier was calculated, so a member with no remark on a lower product may be only metastable too. Members can also differ in their cell, as each one's coverage shows, and unlike surfaces in their slab's thickness and in how fully they're ended."], "members": [{"member": "AlCl3", "note": "0.8 per nm²; Al bonded to the surface's O at 1.73 Å; counted from the monomer, though its vapour can be largely dimers; its class is unchecked against measurements", "r²SCAN+rVV10": -3.71, "rev-vdW-DF2": -3.28, "RPBE-D3": -3.03, "HSE06-D3": -3.87, "ωB97M-V": -3.79}, {"member": "AlMe2Cl", "note": "0.8 per nm²; Cl bonded to the surface's Hf at 2.52 Å; counted from the monomer, though its vapour can be largely dimers; its class is unchecked against measurements", "r²SCAN+rVV10": -3.27, "rev-vdW-DF2": -2.89, "RPBE-D3": -2.69, "HSE06-D3": -3.41, "ωB97M-V": -3.36}, {"member": "AlMe3", "note": "0.8 per nm²; C bonded to the surface's Hf at 2.43 Å, reaching below the outermost atoms; counted from the monomer, though its vapour can be largely dimers; its class is unchecked against measurements", "r²SCAN+rVV10": -2.53, "rev-vdW-DF2": -2.03, "RPBE-D3": -1.89, "HSE06-D3": -2.58, "ωB97M-V": -2.6}], "agreement": {"margin": 0.05, "all methods": {"on_each_member's_sign": {"agree": 3, "disagree": 0}, "on_each_pair's_order": {"agree": 3, "disagree": 0}}, "rev-vdW-DF2 against r²SCAN+rVV10": {"on_each_member's_sign": {"agree": 3, "disagree": 0}, "on_each_pair's_order": {"agree": 3, "disagree": 0}, "mean_difference": 0.437, "mean_absolute_difference_as_percent_of_the_mean_size": 13.8, "mean_absolute_difference_in_changes_between_members_as_percent_of_their_mean_size": 10.2}, "RPBE-D3 against r²SCAN+rVV10": {"on_each_member's_sign": {"agree": 3, "disagree": 0}, "on_each_pair's_order": {"agree": 3, "disagree": 0}, "mean_difference": 0.633, "mean_absolute_difference_as_percent_of_the_mean_size": 20.0, "mean_absolute_difference_in_changes_between_members_as_percent_of_their_mean_size": 8.5}, "HSE06-D3 against r²SCAN+rVV10": {"on_each_member's_sign": {"agree": 3, "disagree": 0}, "on_each_pair's_order": {"agree": 3, "disagree": 0}, "mean_difference": -0.117, "mean_absolute_difference_as_percent_of_the_mean_size": 3.7, "mean_absolute_difference_in_changes_between_members_as_percent_of_their_mean_size": 9.3}, "ωB97M-V against r²SCAN+rVV10": {"on_each_member's_sign": {"agree": 3, "disagree": 0}, "on_each_pair's_order": {"agree": 3, "disagree": 0}, "mean_difference": -0.08, "mean_absolute_difference_as_percent_of_the_mean_size": 2.5, "mean_absolute_difference_in_changes_between_members_as_percent_of_their_mean_size": 1.7}}}]}